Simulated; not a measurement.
{"formula": "Pt3In5Sn", "space_group": "C2/c", "property": "orbital make-up of the electronic states", "method": {"name": "r²SCAN, with Löwdin's projections of the states", "program": "our DFT code", "known_error": "In our tests on 61 crystals, our DFT code and VASP agreed within 0.05 eV on a centre and 1 point on a share nine times in ten, but another choice of orbitals often changes a share by 10 to 60% of itself, and typically moves a centre by 0.1 eV, or by 0.3 for an early metal's d and 0.7 for a metal's p."}, "notes": ["Our DFT code projects the states on free atoms' orbitals, made orthogonal by Löwdin's method, and our own script averages over energy, so counts and shares are approximate.", "A shell's centre is the mean energy of the middle 80% of its filled states, over all its element's atoms, and its marks are the means around their 10% and 90% points. Its count includes its share of the bonds, so a formally empty shell has one too.", "Energies are from the Fermi level, and states are counted down to −12 eV, or −17 for In 5s, In 5p, Sn 5s and Sn 5p. A shell may have gaps between its marks, so its centre is a mean and needn't be a level. Weight in a distant band can pull a mark far out, and the centre too.", "Densities of states are of both spins, and are converged to about 5%, except beside narrow peaks and in dips. Those at the Fermi level are averaged over about 0.1 eV, so beside a steep edge they take in its tail.", "The rest of the states lies in shells that aren't named, such as most elements' outer s, or in no orbital, as between the atoms. Most metals' empty p shells aren't projected on, so their neighbours' counts and shares take in part of that weight.", "These states are calculated without spin–orbit coupling, which would split In 5p, Pt 5d and Sn 5p."], "values": {"filled_shells": {"Pt 5d": {"electrons_per_atom": 9.0, "centre_eV": -3.61, "lower_mark_eV": -5.1, "upper_mark_eV": -2.3}, "In 5s": {"electrons_per_atom": 1.1, "centre_eV": -5.99, "lower_mark_eV": -8.9, "upper_mark_eV": -1.6}, "In 5p": {"electrons_per_atom": 1.9, "centre_eV": -3.7, "lower_mark_eV": -8.0, "upper_mark_eV": -0.6}, "Sn 5s": {"electrons_per_atom": 1.3, "centre_eV": -7.7, "lower_mark_eV": -9.9, "upper_mark_eV": -2.3}, "Sn 5p": {"electrons_per_atom": 2.5, "centre_eV": -3.6, "lower_mark_eV": -7.2, "upper_mark_eV": -0.6}}, "states_at_the_fermi_level_per_eV_per_atom": 0.34, "mean_states_per_eV_per_atom_in_ranges_from_the_fermi_level": {"−1.5 to 0 eV": 0.41, "−0.3 to 0 eV": 0.37, "0 to 0.3 eV": 0.35, "0 to 1.5 eV": 0.3}, "shares_at_the_fermi_level_percent": {"In 5p": 50, "Pt 5d": 19, "Sn 5p": 11, "In 5s": 11, "Sn 5s": 2, "the rest": 7}, "states_at_the_fermi_level_per_eV_per_atom_of_its_element": {"Pt 5d": 0.19, "In 5s": 0.068, "In 5p": 0.31, "Sn 5s": 0.058, "Sn 5p": 0.34}}, "structure": {"cell": {"a": 14.341, "b": 6.413, "c": 9.035, "beta": 108.38}, "sites": [["Pt", "4a", 0, 0, 0], ["Pt", "8f", 0.164, 0.4941, 0.332], ["In", "4e", 0, 0.7476, 0.25], ["In", "8f", 0.1683, 0.2465, 0.0813], ["In", "8f", 0.1679, 0.2501, 0.5868], ["Sn", "4e", 0, 0.2452, 0.25]], "relaxed_in": "r²SCAN", "starting_structure": "a guess, made by putting other elements into another crystal's structure, and relaxing or resizing it with learned potentials"}, "ground_state": {"method": "r²SCAN", "program": "our DFT code", "energy_above_hull_meV_per_atom": 0, "magnetic_order": "none"}, "notes_on_the_results": {"notes": ["Within 1.5 eV of the Fermi level the density of states, per eV and atom and averaged over about 0.1 eV, is highest (0.45) at −1.30 eV. Within 1.5 eV of the Fermi level it is lowest (0.24) at +1.10 eV."]}, "run_times": {"this_property": ["Our DFT code, r²SCAN single point with density of states (18 atoms, 144 k-points, 1,152-point k-mesh for the density of states): 2.0 min on 16 vCPUs (AMD EPYC)."]}}